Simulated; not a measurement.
{"subject": "a clean grain boundary", "material": "NiAl (CsCl type)", "boundary": "Σ9 (111)/(-1-15)[1-10] asymmetric tilt boundary", "method": "Plane-wave PAW DFT in our DFT code, at 0 K, without vibrations or spin–orbit coupling. The cell is a periodic bicrystal of 98 atoms, with two equivalent boundaries about 14 Å apart. r²SCAN relaxed its atoms (to 0.01 eV/Å, from a shaken start in place of the program's test for saddles) and its third vector, with the other two held at r²SCAN's bulk lattice. The boundary's energy is the bicrystal's excess over the perfect crystal, on the same k-points in the plane. The work of separation is the energy to part one boundary into two faces in the same repeat, so it has no plastic work and no larger reconstruction. The faces are as the cut leaves them, and may keep part of the boundary. They may also be rough, or rebuild within that repeat as they relax. r²SCAN relaxed the faces on a coarser mesh, and their energy is on the bicrystal's. The values in PBEsol and RPBE are single points on r²SCAN's structures, scaled evenly to each method's own bulk volume. The bicrystal's mesh has 72 k-points, a Gaussian smearing of 0.15 eV is extrapolated to none, and the smooth cutoff's middle is 480 eV in r²SCAN, 450 eV in PBEsol and 450 eV in RPBE. The search for lower electronic states was on for these energies.", "search": "Potentials only proposed the structures. 798 trials, many with annealing, varied the grains' slide and the boundary's number of atoms, in repeats of up to 2 coincidence cells, at the crystal's own composition. Most ran on the learned potential NEP89, and the learned potential PET-MAD ranked the best. The first two searches, which were independent, ended on the same energy. r²SCAN relaxed 6 candidates, and this is the lowest that ended soundly, or the simplest within 0.003 J/m² plus 0.7% of it. The cut is the weakest that the potential found in 778 trials, in the boundary's own repeat and a larger one. It tried flat and wavy cuts, and others from annealing which side each atom goes to, on a fitted count of broken bonds.", "lab_check": "Our energies of conducting compounds' boundaries have no lab check, as we found no usable measurement.", "our_tests": "These are of samples from all our crystals. Of 62 boundaries searched again, about three times as long and from other seeds, 4 fell by 3 to 5% in energy and no other by over 1%. In 30, grains 1.7 times as thick changed the energy by 1.3% on average (at most 6.5%), and the excess volume by 0.03 Å (10% of its mean). Relaxing 13 again, with no symmetry and the program's own tolerances and test for saddles, left 12 within 0.5%, while one grain of the other transformed. On six, VASP's r²SCAN was within 3% of our DFT code's in the work of separation, and in the energy within 4%, or 0.003 J/m² for a twin of 0.02.", "doubts": ["Its work of separation is an upper bound, as a larger repeat or a further search may find a weaker cut."], "geometry": {"disorientation_deg": 38.9, "lower_grain's_directions": {"x": "[1-10]", "y": "[11-2]"}, "r²SCAN_lattice_constants_A": [2.864, 2.864, 2.864], "in_series": ["the misorientation of the (114) twin, on other planes through [1-10], at 35.3° (the plane's inclination to (114))"]}, "boundary_energy_J_m2": {"r²SCAN": 1.088, "PBEsol": 0.993, "RPBE": 0.887}, "work_of_separation_J_m2": {"r²SCAN": 3.52, "PBEsol": 3.65, "RPBE": 2.92}, "agreement": "The methods agree on the sign of the boundary's energy, and span 18% of r²SCAN's value. The methods agree on the sign of the work of separation, and span 21% of r²SCAN's value.", "r²SCAN_plain_faces": {"about": "r²SCAN relaxed the perfect crystal's slab, 14 Å thick or more and in its smallest repeat, at the flat cut on this plane that the potential found weakest. Where the grains' planes differ, it's the mean of their two slabs. The work to those faces is the work of that cleaving less the boundary's energy.", "work_of_cleaving_the_perfect_crystal_J_m2": 4.73, "work_of_separation_to_those_faces_J_m2": 3.64}, "r²SCAN_form": {"about": "A bond joins unlike atoms within 3.1 Å, so any between like atoms go uncounted. An atom is disturbed if its nearest shells, of twelve or more atoms, lie, as a root mean square, over a tenth of the shortest bond from their places in either grain. A hole's radius is the distance from its middle to the nearest nucleus. Counts are for one boundary.", "excess_volume_A3_per_A2": 0.34, "repeat_in_coincidence_cells": 1, "repeat's_area_A2": 42.6, "the_boundary's_plane_is": "no mirror or glide plane", "disturbed_atoms_per_nm2": 42.2, "net_bonds_missing_per_nm2": 16.4, "bonds_cut_in_separation_per_nm2": 39.9, "shortest_distances_A": {"bicrystal": {"Al–Al": 2.62, "Al–Ni": 2.25, "Ni–Ni": 2.41}, "bulk": {"Al–Al": 2.86, "Al–Ni": 2.48, "Ni–Ni": 2.86}}, "roomiest_hole's_radius_A": {"bicrystal": 2.07, "bulk": 1.6}}, "r²SCAN_sites": {"about": "The 12 most disturbed of the boundary's unlike sites, and then the bulk's.", "columns": ["element", "height_over_the_boundary_A", "in_each_repeat", "bonds", "shortest_bond_A", "mean_bond_A", "voronoi_volume_A3"], "rows": [["Ni", -0.08, 1, 7, 2.35, 2.55, 11.7], ["Al", -0.13, 1, 7, 2.45, 2.56, 13.6], ["Ni", -0.91, 1, 6, 2.37, 2.45, 12.3], ["Al", 0.02, 1, 8, 2.44, 2.61, 13.8], ["Ni", -1.19, 1, 7, 2.25, 2.45, 11.6], ["Al", 1.02, 1, 6, 2.25, 2.37, 12.1], ["Ni", 1.19, 1, 7, 2.35, 2.49, 11.9], ["Al", -1.46, 1, 9, 2.43, 2.56, 13.0], ["Ni", -1.19, 1, 7, 2.32, 2.43, 11.3], ["Al", 1.28, 1, 7, 2.44, 2.5, 13.0], ["Al", 1.59, 1, 6, 2.43, 2.56, 14.8], ["Al", -1.6, 1, 8, 2.37, 2.5, 12.5], ["Ni", "bulk", null, 8, 2.48, 2.48, 11.7], ["Al", "bulk", null, 8, 2.48, 2.48, 11.7]]}, "r²SCAN_other_forms": [{"repeat_in_coincidence_cells": 2, "boundary_energy_J_m2": 1.212, "excess_volume_A3_per_A2": 0.32}, {"repeat_in_coincidence_cells": 2, "boundary_energy_J_m2": 1.262, "excess_volume_A3_per_A2": 0.34}], "r²SCAN_structure": {"about": "The relaxed bicrystal, in Cartesian Å. One boundary lies at z = 13.84, and the other at about -1.", "cell": [[4.05, 0.0, 0.0], [2.025, 10.522, 0.0], [-2.025, -3.581, 27.678]], "atoms": ["Al 3.04 9.86 0.22", "Al 5.06 6.46 0.35", "Al 3.04 2.92 0.59", "Ni 5.06 8.81 1.30", "Ni 1.01 1.70 1.31", "Ni 3.04 5.28 1.32", "Al 3.04 7.61 2.10", "Al 1.01 4.07 2.27", "Al 3.04 0.59 2.28", "Ni 3.04 9.92 2.87", "Ni 5.06 6.44 2.91", "Ni 3.04 2.91 3.07", "Al 5.06 8.77 3.77", "Al 3.04 5.27 3.82", "Al 1.01 1.73 3.84", "Ni 3.04 7.61 4.60", "Ni 3.04 0.59 4.72", "Ni 1.01 4.08 4.72", "Al 1.01 -0.59 5.42", "Al 1.01 6.44 5.42", "Al 3.04 2.92 5.52", "Ni 5.06 8.79 6.26", "Ni 3.04 5.26 6.30", "Ni 1.01 1.73 6.34", "Al 3.04 7.60 7.07", "Al 1.01 4.09 7.17", "Al 3.04 0.59 7.18", "Ni 1.01 6.45 7.88", "Ni 1.01 -0.59 7.88", "Ni 3.04 2.91 8.00", "Al 5.06 8.79 8.75", "Al 3.04 5.25 8.78", "Al 1.01 1.75 8.82", "Ni 3.04 7.61 9.53", "Ni 1.01 4.09 9.68", "Ni 3.04 0.61 9.72", "Al 1.01 -0.59 10.32", "Al 1.01 6.45 10.32", "Al 3.04 2.92 10.49", "Ni 3.04 5.24 11.27", "Ni 5.06 8.83 11.28", "Ni 1.01 1.71 11.30", "Al 3.04 7.61 12.01", "Al 1.01 4.06 12.24", "Al 3.04 0.66 12.38", "Ni 1.01 -0.66 12.65", "Ni 1.01 6.46 12.65", "Ni 3.04 3.05 12.93", "Al 3.04 5.46 13.71", "Ni 1.01 1.85 13.76", "Al 1.01 8.58 13.85", "Al 1.01 -0.23 14.86", "Ni 1.01 6.11 15.03", "Al 3.04 1.76 15.12", "Ni 3.04 7.90 15.35", "Al 1.01 3.71 15.43", "Ni 3.04 -0.70 16.09", "Al 3.04 5.61 16.33", "Ni 1.01 1.47 16.51", "Al 1.01 7.57 16.86", "Ni 3.04 3.27 17.11", "Al 1.01 -1.02 17.42", "Ni 1.01 5.17 17.59", "Al 3.04 0.95 17.91", "Ni 3.04 7.17 18.23", "Al 1.01 2.89 18.48", "Ni -1.01 -1.40 18.78", "Al 3.04 4.83 19.03", "Ni 1.01 0.58 19.31", "Al 1.01 6.77 19.58", "Ni 3.04 2.49 19.89", "Al 1.01 -1.79 20.14", "Ni 1.01 4.45 20.39", "Al 3.04 0.17 20.69", "Ni 3.04 6.36 20.97", "Al 1.01 2.11 21.25", "Ni -1.01 -2.18 21.49", "Al 3.04 4.05 21.80", "Ni 1.01 -0.23 22.04", "Al 1.01 5.99 22.36", "Ni 3.04 1.77 22.69", "Al 1.01 -2.57 22.85", "Ni 1.01 3.67 23.16", "Al -1.01 -0.63 23.41", "Ni 3.04 5.47 23.76", "Al 1.01 1.33 23.95", "Ni -1.01 -2.88 24.18", "Al 3.04 3.23 24.85", "Ni 1.01 -0.96 24.93", "Al 1.01 5.18 25.16", "Ni -1.01 0.83 25.24", "Al 3.04 7.17 25.42", "Al -1.01 -1.64 26.42", "Ni 3.04 5.09 26.51", "Al 1.01 1.48 26.56", "Ni 1.01 3.89 27.35", "Ni -1.01 0.48 27.63", "Ni 1.01 -2.92 27.63"]}, "run_times": ["search for the boundary's low forms, on the learned potential NEP89 (in LAMMPS) and the learned potential PET-MAD, 2 runs: 904 to 1,109 s each on 16 vCPUs (AMD EPYC).", "r²SCAN relaxation of the bulk, in our DFT code (2 atoms): 13 s on 16 vCPUs (AMD EPYC).", "r²SCAN relaxation of one form of the boundary, with single points of it and of the perfect crystal, in our DFT code, 4 runs (94 to 106 atoms): 276 to 433 s each on 16 vCPUs (AMD EPYC, Intel Xeon).", "r²SCAN relaxation of one form of the boundary, with single points of it and of the perfect crystal, in our DFT code, 2 runs (188 to 196 atoms): 341 to 386 s each on 32 vCPUs (AMD EPYC).", "r²SCAN single points of the bicrystal and the perfect crystal, in our DFT code (98 atoms): 2,763 s on 16 vCPUs (Intel Xeon).", "search for the weakest cut, on the learned potential PET-MAD, 2 runs (98 to 196 atoms): 92 to 102 s each on 16 vCPUs (AMD EPYC).", "r²SCAN relaxation and single point of the cleaved cell, in our DFT code, 2 runs (98 atoms): 948 to 959 s each on 32 vCPUs (AMD EPYC).", "search for the weakest cut, by annealing on broken bonds and then on the learned potential PET-MAD, 2 runs (98 to 196 atoms): 304 to 426 s each on 16 vCPUs (AMD EPYC, Intel Xeon).", "r²SCAN relaxation and single point of the cleaved cell, in our DFT code, 2 runs (52 to 98 atoms): 27 to 61 s each on one H100.", "PBEsol relaxation of the bulk, in our DFT code (2 atoms): 12 s on 16 vCPUs (AMD EPYC).", "PBEsol single points of the bicrystal and the perfect crystal, in our DFT code (98 atoms): 1,956 s on 16 vCPUs (Intel Xeon).", "PBEsol single point of the cleaved cell, in our DFT code (98 atoms): 24 s on one H100.", "RPBE relaxation of the bulk, in our DFT code (2 atoms): 17 s on 16 vCPUs (AMD EPYC).", "RPBE single points of the bicrystal and the perfect crystal, in our DFT code (98 atoms): 1,453 s on 16 vCPUs (Intel Xeon).", "RPBE single point of the cleaved cell, in our DFT code (98 atoms): 25 s on one H100.", "r²SCAN single points of the bicrystal and the perfect crystal, in our DFT code, 2 runs (188 to 196 atoms): 1,707 to 1,748 s each on 32 vCPUs (AMD EPYC, Intel Xeon).", "search for the perfect crystal's weakest flat cut, on the learned potential PET-MAD (18 atoms): 32 s on 8 vCPUs (AMD EPYC).", "r²SCAN relaxation and single point of the cleaved cell, in our DFT code (18 atoms): 133 s on 8 vCPUs (AMD EPYC)."]}